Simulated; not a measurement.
{"property": "segregation of a dopant, solute or vacancy to a planar fault", "host": "Mo", "host_structure": "bcc", "fault": "top of the slip by 1/2[1 -1 1] on (1 1 0)", "guest": "La on a site of Mo", "series": ["Guests on sites of Mo at the top of the slip by 1/2[1 -1 1] on (1 1 0) in bcc Mo"], "definition": "A segregation energy is that of the cell with the guest at a site, less that with it at the reference, 10.1 Å from the fault's middle. A negative one means that the fault binds the guest. The crystal has slipped by 0.50 of the vector, where its energy is highest, so a negative one lowers the barrier to slip.", "method": "r²SCAN, with plane waves and PAW, in a fixed periodic cell of 120 sites, in which the faults lie 22 Å apart and the guest 8.9 Å from its images. The learned potential PET-MAD, which knows no charge, relaxed 15 starts, with the guest or its neighbours pushed off each site. r²SCAN relaxed every atom, from each ideal site, keeping each start's symmetry, with each atomic plane's centre held sideways. The plane waves faded out smoothly about a cutoff of 450 eV, with Gaussian smearing of 0.2 eV, and energies are taken to zero width. It was relaxed on 4×3×1 k-points, and its energy is on 7×6×2 (generalised). The DFT code's search for lower electronic states ran on each final structure, on the coarser mesh, and included magnetic ones. PBEsol and RPBE repeated the main sites as single points on r²SCAN's structures, at 300 and 300 eV. The structures were scaled by 0.993 for PBEsol and 1.008 for RPBE, which brings the pure host to that functional's own volume. There is no spin–orbit coupling, and no vibration or temperature. Neighbours are listed out to 3.33 Å, or to 1.22 times the nearest one's distance if that is more.", "known_errors": "These segregation energies haven't been checked against measurements. Wider or longer cells, or denser k-meshes, moved the energies of ten substitutional solutes in nonmagnetic elemental metals by 0.005 eV (5%) on average, and at most by 0.02. Larger cells weren't tried in compounds. A search with three times the starts and no symmetry changed one of 13 cases drawn at random, none of them an interstitial, by over 0.01 eV. That was Ni in TiN, by 0.06, which can leave its site in several directions. A metal's expansion is an estimate, corrected by the finer mesh's stress and a guessed stiffness, and can differ by 0.05 Å from its relaxed structure's.", "doubts": ["Some of these results are doubtful; see the notes after them."], "segregation_energy_on_the_site_nearest_the_fault's_middle_eV": {"r2SCAN": -1.323, "PBEsol": -1.144, "RPBE": -1.2}, "agreement": "The methods agree on the sign. They span 0.179, or 15% of their mean size.", "sites": [{"height_ang": -1.21, "segregation_energy_eV": {"r2SCAN": -1.323, "PBEsol": -1.144, "RPBE": -1.2}, "r2SCAN": {"without_the_guest": {"neighbours_ang": "2 Mo at 2.723, 4 Mo at 2.729, 2 Mo at 2.787, 2 Mo at 3.145, 2 Mo at 3.151", "bader_charge_e": -0.01}, "neighbours_ang": "2 Mo at 2.786, 2 Mo at 2.816, 1 Mo at 2.905, 1 Mo at 2.918, 2 Mo at 2.953, 1 Mo at 3.283, 1 Mo at 3.290, 1 Mo at 3.338, 1 Mo at 3.346", "move_off_the_site_ang": 0.22, "bader_charge_e": 0.6, "segregation_on_the_coarser_mesh_eV": -1.372}}, {"height_ang": -3.44, "segregation_energy_eV": {"r2SCAN": -0.143, "PBEsol": -0.126, "RPBE": -0.106}, "r2SCAN": {"without_the_guest": {"neighbours_ang": "4 Mo at 2.723, 4 Mo at 2.729, 4 Mo at 3.146, 2 Mo at 3.151", "bader_charge_e": 0.0}, "neighbours_ang": "1 Mo at 2.745, 1 Mo at 2.752, 2 Mo at 2.776, 2 Mo at 2.789, 2 Mo at 2.826, 3 Mo at 3.237, 1 Mo at 3.240, 2 Mo at 3.261", "move_off_the_site_ang": 0.06, "bader_charge_e": 0.39, "segregation_on_the_coarser_mesh_eV": -0.197}}, {"height_ang": -5.66, "segregation_energy_eV": {"r2SCAN": -0.029}, "r2SCAN": {"without_the_guest": {"neighbours_ang": "2 Mo at 2.723, 6 Mo at 2.729, 2 Mo at 3.146, 4 Mo at 3.152", "bader_charge_e": 0.0}, "neighbours_ang": "4 Mo at 2.783, 2 Mo at 2.788, 2 Mo at 2.808, 2 Mo at 3.231, 2 Mo at 3.237, 2 Mo at 3.245", "move_off_the_site_ang": 0.02, "bader_charge_e": 0.42, "segregation_on_the_coarser_mesh_eV": -0.045}}, {"height_ang": -7.89, "segregation_energy_eV": {"r2SCAN": -0.027}, "r2SCAN": {"without_the_guest": {"neighbours_ang": "8 Mo at 2.729, 6 Mo at 3.151", "bader_charge_e": 0.0}, "neighbours_ang": "4 Mo at 2.780, 4 Mo at 2.793, 6 Mo at 3.239", "move_off_the_site_ang": 0.0, "bader_charge_e": 0.4, "segregation_on_the_coarser_mesh_eV": -0.026}}, {"height_ang": -10.11, "role": "the reference", "stands_at_eV": 0.0, "r2SCAN": {"without_the_guest": {"neighbours_ang": "8 Mo at 2.729, 6 Mo at 3.151", "bader_charge_e": 0.0}, "neighbours_ang": "2 Mo at 2.776, 2 Mo at 2.784, 2 Mo at 2.790, 2 Mo at 2.797, 2 Mo at 3.234, 4 Mo at 3.240", "move_off_the_site_ang": 0.0, "bader_charge_e": 0.4}}], "change_in_the_fault's_energy_for_each_percent_of_those_sites_mJ_per_m2": {"about": "It's an estimate for dilute guests spread at random, with no segregation. One part sums the energies on the 6 atomic planes of Mo nearest the fault, and is uncertain by about 3.7, from the reference alone. The other is from the fault's own stress, as each per cent changes the lattice by +0.183%, taken as alike along all axes.", "r2SCAN": -64.3, "its_parts": {"from_the_sites": -68.2, "from_the_lattice": 4.0}}, "relaxation_volume_at_the_reference_from_the_cell's_pressure_r2SCAN_ang3": 8.6, "clean_fault_r2SCAN": {"energy_mJ_per_m2": 1555, "expansion_along_the_normal_ang": 0.18, "volume_for_each_site_ang3": 15.77}, "perfect_crystal_r2SCAN": {"space_group": "Im-3m (229)", "unstrained_cell_to_which_the_indices_refer": {"a_ang": 3.151, "b_ang": 3.151, "c_ang": 3.151, "alpha": 90.0, "beta": 90.0, "gamma": 90.0}, "bulk_modulus_at_fixed_shape_and_sites_GPa": 272}, "structures_r2SCAN": {"about": "The atoms are those nearest the guest, in Å from it, with z along the fault's normal.", "cell_ang": [[7.277, -5.145, 0.0], [1.819, 10.291, 0.0], [0.455, -1.286, 22.457]], "at_a_height_of_-1.21_ang": ["La 0.000 0.000 0.000", "Mo 1.411 0.043 2.399", "Mo -1.422 -0.018 2.398", "Mo 2.807 0.012 -0.198", "Mo -2.810 0.009 -0.194", "Mo 0.931 -2.740 -0.261", "Mo -0.937 2.751 -0.259", "Mo -0.917 -1.309 -2.481", "Mo 0.909 1.324 -2.480", "Mo -1.882 -2.679 -0.239", "Mo 1.869 2.697 -0.239", "Mo 1.826 -1.287 -2.480", "Mo -1.833 1.303 -2.477", "Mo -0.477 -2.587 2.236", "Mo 0.464 2.604 2.232", "Mo 2.252 -2.543 2.194", "Mo -2.267 2.567 2.196", "Mo -3.641 2.579 -0.250", "Mo 3.625 1.303 -2.469", "Mo -3.634 -1.286 -2.469", "Mo 0.006 -3.863 -2.472", "Mo -0.015 3.879 -2.473", "Mo -3.186 -2.565 2.203", "Mo 3.182 2.575 2.200", "Mo 4.105 0.007 2.226", "Mo -0.004 0.009 -4.681", "Mo 0.465 -1.297 4.487", "Mo -0.474 1.314 4.489"], "at_the_reference": ["La 0.000 0.000 0.000", "Mo 2.775 -0.005 -0.003", "Mo -2.778 0.001 -0.002", "Mo -0.931 2.623 -0.003", "Mo 0.928 -2.625 -0.004", "Mo 0.929 1.313 2.279", "Mo -0.930 -1.316 2.279", "Mo 0.928 1.313 -2.287", "Mo -0.930 -1.316 -2.288", "Mo 1.862 -1.318 2.292", "Mo -1.865 1.316 2.292", "Mo 1.870 2.645 -0.004", "Mo -1.863 1.316 -2.300", "Mo 1.862 -1.318 -2.301", "Mo -1.871 -2.646 -0.004", "Mo 3.637 -2.575 -0.004", "Mo -0.004 3.868 2.235", "Mo 3.647 1.288 2.237", "Mo -3.648 -1.289 2.236", "Mo 0.002 -3.871 2.236", "Mo -0.002 3.868 -2.244", "Mo 3.646 1.288 -2.245", "Mo -3.647 -1.289 -2.246", "Mo 0.001 -3.871 -2.244", "Mo -0.001 0.000 4.479", "Mo 0.000 -0.001 -4.486"]}, "notes_on_the_results": {"doubts": ["The two farthest sites differ by 0.027 eV, or 2% of the largest energy near the fault, so the reference is that uncertain."]}, "run_times": ["r²SCAN relaxation of the perfect crystal, in the DFT code (1 atoms): 13 s on 8 vCPUs (AMD EPYC).", "r²SCAN single points of the perfect crystal, in the DFT code (10 atoms): 82 s on 8 vCPUs (AMD EPYC).", "r²SCAN relaxations and single points along a slip, in the DFT code (10 atoms): 1,217 s on 16 vCPUs (AMD EPYC).", "a search of a guest's sites and forms on the learned potential PET-MAD (120 atoms): 29 s on 16 vCPUs (AMD EPYC).", "r²SCAN runs of the wide cell without a guest, in the DFT code, 2 runs (120 atoms): 527 to 1,211 s each on 16 vCPUs (AMD EPYC, Intel Xeon).", "r²SCAN relaxation and single point of a guest at one site, in the DFT code, 5 runs (120 atoms): 2,101 to 2,824 s each on 16 vCPUs (AMD EPYC, Intel Xeon).", "PBEsol search for the perfect crystal's volume, in the DFT code (1 atoms): 5 s on 8 vCPUs (AMD EPYC).", "PBEsol single points on r²SCAN's structures, in the DFT code, 3 runs (120 atoms): 709 to 785 s each on 16 vCPUs (AMD EPYC).", "RPBE search for the perfect crystal's volume, in the DFT code (1 atoms): 6 s on 8 vCPUs (AMD EPYC).", "RPBE single points on r²SCAN's structures, in the DFT code, 3 runs (120 atoms): 809 to 820 s each on 16 vCPUs (AMD EPYC, Intel Xeon)."]}